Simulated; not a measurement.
{"series": "Thermal ALD from Ru(PhEt)(chd) and HCOOH", "what_changes": "the film or its face", "about": "These values are gathered from the members' own records, and the series may have further members that aren't given here. A pair of members is compared in the methods that have both. The methods disagree on it if two put it in opposite orders, each by more than any stated margin, and it's otherwise too close to tell if one is within that margin. Signs are counted likewise. A percentage is null where the mean size is within the margin. Agreement between methods doesn't show that they're right.", "quantities": [{"quantity": "the lowest temperature at which the film grows, limited or not, in K", "methods_and_checks": ["Our own mean-field simulations of thermal ALD on one face of the film, every 25 °C from 50 to 650 °C, with rate constants from plane-wave DFT: rev-vdW-DF2's structures and vibrations, and each functional's single points. Doses are 10 Pa of the precursor for 2 s and 100 Pa of each co-reactant for 10 s. optB88-vdW is close kin to rev-vdW-DF2, and RPBE has no dispersion, which can give a molecule a false barrier to landing. The model has only the film's own surface and buries free carbon only where a quantity says so, so it can miss the decomposition that ends a real window. It assumes that by-products never return, so that an uphill cycle can run, that a dose of Si or B limits itself, and that just one layer of a compound film can react in a cycle, and mixes freely. It also assumes that H and a co-reactant's own species don't crowd the precursor's, though in DFT's layers they do. Many windows rest on that, so a note gives rev-vdW-DF2's value with shared crowding where it differs. Each cycle has its own list of steps, whose choice can change a carbon-bearing precursor's growth hundreds of times, and decide whether there is any. A full layer can jam, since a step's products need their whole size in it, which can give a false lack of growth. Growth can be very sensitive to those sizes: making one residue 7% smaller cut one cycle's a hundredfold, and giving fragments that differ only in H their own sizes, in place of one, moved some onsets by over 200 K, in several functionals alike. Growth counts as the film's where it's near its composition, the precursor doesn't go on depositing with its residues, and no one foreign solid stays favoured, with over one atom a nm² of its foreign elements on the face, through all the doses (in unlimited growth, the precursor's) of the last cycle, or of most of the last ones where they swing. One usually is after some dose, so a real film may be impure. Growth doesn't count as self-limited where a longer dose of the precursor, or of a co-reactant with Al or Zn, was found to raise the deposit steeply, to several layers. All four functionals put every checked deposition from a halide, a carbonyl or RuO4 too far uphill, by about half of its enthalpy's mean size, so a lack of growth, or etching, may be false even where they agree. This model missed our pass mark against published processes (70% of each outcome right, and temperatures within 50 K, better than guessing their median and 75% in order). So did an earlier version, whose cases guided its changes. It ran at its own doses, on flat faces, and is fitted to no case, but wasn't built blind to any. Growth counted, self-limited or not, at any temperature that the paper tried, unless one foreign solid stayed favoured. The figures are rev-vdW-DF2's. Its new cases are too few for a pass. Of 6 processes that grew the metal, it grew it in 3, but all of those are just old cases with one more dose. In 6 that grew an oxide or a nitride, it grew no metal, but nothing else either. For 7 precursors, its temperatures of decomposition were a mean 219 K from the published ones (42% of the absolute temperature; +162 K with its sign), or 120 K (23%; +40 K) if their carbon can become graphite, against 85 K for guessing their median. Many of the published ones are only upper bounds, and one is disputed. On the old cases, which are no test of the changes, it grew the metal in 19 of the 24 that did (RPBE in 4, and rev-vdW-DF2 in 2 if every adsorbate crowds every other), and wrongly in 3 of the 11 that didn't. It was off by 78 K (16%; +58 K) in 18 lowest reported temperatures of growth, against 47 K for guessing, and by 267 K (50%; +255 K) in 8 of decomposition, or 126 K (24%; +37 K) with graphite, against 86 K. Temperatures outside 50 to 650 °C count as those ends, and without graphite 9 of the 15 precursors didn't decompose below 650 °C. Most of the processes that grew the metal burn the ligands of Ru, Rh or Ir, and none confirms the model's growth from a chloride, or of a silicide or an aluminide. The model also missed our pass mark on published processes for Co, Cu, Ni, Pt, W and four nitrides, with no silicide or aluminide among them. They were listed beforehand, but the model was then changed after runs on closely related cycles, and a few weren't calculated. In rev-vdW-DF2 it grew the metal in 13 of 15 that did (7 if every adsorbate crowds every other, and 4 in RPBE), though two of those were only a Cu precursor's own decomposition. The count stayed at 13 until more of nitrogen's steps were added, which made it 14, but that came after these results had been seen, so the gain is no test. It grew the metal in just 2 of 12 more that had been set aside as poorer tests. It grew a conducting nitride in 2 of 10 that did, and only from 450 °C. Of 28 that gave an oxide, another nitride or nothing, it wrongly grew the conductor in 11 (4 with that crowding), and nothing in 14. With O₂ or O₃ as the only co-reactant, all 12 processes of Co, Cu, Ni and W really gave oxides, but it gave the metal in 7. It was off by a mean 122 K (23% of the absolute temperature; +89 K with its sign) in 11 lowest reported temperatures of growth, most of all on the nitrides, against 79 K for guessing their median. In 11 temperatures of decomposition, many only bounds and none on Cu or Ni, it was off by 264 K (51%; +264 K), or 135 K (26%; +84 K) with graphite, against 66 K. Those figures count as 650 °C the 2 that didn't grow below that, and the 7 that didn't decompose (1 with graphite)."], "members": [{"member": "Ru(0001)", "note": "None up to 923 K in RPBE. With shared crowding, none. How much of it would form wasn't calculated. At 400 °C rev-vdW-DF2 favours solid C after Ru(PhEt)(chd), by 0.87 eV an atom. The model keeps such atoms on top, for another dose to remove, so a real film may be less pure, or that solid. The precursor's carbon has no sink in the model's main runs, so any that stays shuts the face, and limits the growth by assumption. A lack of deposition by the precursor alone, or a window's upper end, is therefore no sign that it's stable. In the other limit, if its carbon can also become graphite with no barrier, which may be too easy, the precursor alone first goes on depositing at 225 °C in rev-vdW-DF2. Only bare C atoms and chains become graphite, so any other fragments can jam the face, and delay that by over 100 K. At 425 °C in r²SCAN+rVV10; 375 °C in optB88-vdW the cycles don't settle, but swing, and their mean is given. Such swings need the model's uniform layer, and may not be real.", "rev-vdW-DF2": 673.0, "r²SCAN+rVV10": 698.0, "optB88-vdW": 673.0}, {"member": "Ru(10-11)", "note": "None up to 923 K in RPBE. With shared crowding, none. How much of it would form wasn't calculated. At 400 °C rev-vdW-DF2 favours solid C after Ru(PhEt)(chd), by 0.63 eV an atom. The model keeps such atoms on top, for another dose to remove, so a real film may be less pure, or that solid. The precursor's carbon has no sink in the model's main runs, so any that stays shuts the face, and limits the growth by assumption. A lack of deposition by the precursor alone, or a window's upper end, is therefore no sign that it's stable. In the other limit, if its carbon can also become graphite with no barrier, which may be too easy, the precursor alone first goes on depositing at 350 °C in rev-vdW-DF2. Only bare C atoms and chains become graphite, so any other fragments can jam the face, and delay that by over 100 K. Growth counts as self-limited at 400 to 475 °C in optB88-vdW, but may not be saturated, since at up to 100 K less the deposit rises steeply with a longer dose. ", "r²SCAN+rVV10": 698.0}, {"member": "Ru(10-15)", "note": "Perhaps lower in optB88-vdW. With shared crowding, 373 K. The cycles already deposit from 348 K in r²SCAN+rVV10 (solid C), and only the favouring of that solid keeps this from counting. How much of it would form wasn't calculated. In the model all sites are alike, and each fragment and top has the best place that was found, so on this face every site can act as the step's edge, and the terraces have no paths of their own. As the precursor lands, a ligand already lets go of much of its hold on the metal, so its binding includes that, and its first barriers aren't those of the whole molecule. Whether a search finds such a form is partly chance, and can make similar precursors' binding differ by over 2 eV. The precursor's carbon has no sink in the model's main runs, so any that stays shuts the face, and limits the growth by assumption. A lack of deposition by the precursor alone, or a window's upper end, is therefore no sign that it's stable. In the other limit, if its carbon can also become graphite with no barrier, which may be too easy, the precursor alone first goes on depositing at 275 °C in rev-vdW-DF2. Only bare C atoms and chains become graphite, so any other fragments can jam the face, and delay that by over 100 K. Growth counts as self-limited at 250 to 275 and 450 °C in rev-vdW-DF2; 200, 300 and 525 to 650 °C in r²SCAN+rVV10, though it's unlimited at a lower temperature. Only thresholds tell the two apart, so it may still rise in step with the dose. At 225 °C in optB88-vdW the cycles don't settle, but swing, and their mean is given. Such swings need the model's uniform layer, and may not be real.", "rev-vdW-DF2": 348.0, "r²SCAN+rVV10": 373.0, "optB88-vdW": 323.0}]}, {"quantity": "the lowest temperature at which the precursor by itself goes on depositing its metal, or a carbide, nitride, oxide or phosphide of it, in K", "methods_and_checks": ["Our own mean-field simulations of thermal ALD on one face of the film, every 25 °C from 50 to 650 °C, with rate constants from plane-wave DFT: rev-vdW-DF2's structures and vibrations, and each functional's single points. Doses are 10 Pa of the precursor for 2 s and 100 Pa of each co-reactant for 10 s. optB88-vdW is close kin to rev-vdW-DF2, and RPBE has no dispersion, which can give a molecule a false barrier to landing. The model has only the film's own surface and buries free carbon only where a quantity says so, so it can miss the decomposition that ends a real window. It assumes that by-products never return, so that an uphill cycle can run, that a dose of Si or B limits itself, and that just one layer of a compound film can react in a cycle, and mixes freely. It also assumes that H and a co-reactant's own species don't crowd the precursor's, though in DFT's layers they do. Many windows rest on that, so a note gives rev-vdW-DF2's value with shared crowding where it differs. Each cycle has its own list of steps, whose choice can change a carbon-bearing precursor's growth hundreds of times, and decide whether there is any. A full layer can jam, since a step's products need their whole size in it, which can give a false lack of growth. Growth can be very sensitive to those sizes: making one residue 7% smaller cut one cycle's a hundredfold, and giving fragments that differ only in H their own sizes, in place of one, moved some onsets by over 200 K, in several functionals alike. Growth counts as the film's where it's near its composition, the precursor doesn't go on depositing with its residues, and no one foreign solid stays favoured, with over one atom a nm² of its foreign elements on the face, through all the doses (in unlimited growth, the precursor's) of the last cycle, or of most of the last ones where they swing. One usually is after some dose, so a real film may be impure. Growth doesn't count as self-limited where a longer dose of the precursor, or of a co-reactant with Al or Zn, was found to raise the deposit steeply, to several layers. All four functionals put every checked deposition from a halide, a carbonyl or RuO4 too far uphill, by about half of its enthalpy's mean size, so a lack of growth, or etching, may be false even where they agree. This model missed our pass mark against published processes (70% of each outcome right, and temperatures within 50 K, better than guessing their median and 75% in order). So did an earlier version, whose cases guided its changes. It ran at its own doses, on flat faces, and is fitted to no case, but wasn't built blind to any. Growth counted, self-limited or not, at any temperature that the paper tried, unless one foreign solid stayed favoured. The figures are rev-vdW-DF2's. Its new cases are too few for a pass. Of 6 processes that grew the metal, it grew it in 3, but all of those are just old cases with one more dose. In 6 that grew an oxide or a nitride, it grew no metal, but nothing else either. For 7 precursors, its temperatures of decomposition were a mean 219 K from the published ones (42% of the absolute temperature; +162 K with its sign), or 120 K (23%; +40 K) if their carbon can become graphite, against 85 K for guessing their median. Many of the published ones are only upper bounds, and one is disputed. On the old cases, which are no test of the changes, it grew the metal in 19 of the 24 that did (RPBE in 4, and rev-vdW-DF2 in 2 if every adsorbate crowds every other), and wrongly in 3 of the 11 that didn't. It was off by 78 K (16%; +58 K) in 18 lowest reported temperatures of growth, against 47 K for guessing, and by 267 K (50%; +255 K) in 8 of decomposition, or 126 K (24%; +37 K) with graphite, against 86 K. Temperatures outside 50 to 650 °C count as those ends, and without graphite 9 of the 15 precursors didn't decompose below 650 °C. Most of the processes that grew the metal burn the ligands of Ru, Rh or Ir, and none confirms the model's growth from a chloride, or of a silicide or an aluminide. The model also missed our pass mark on published processes for Co, Cu, Ni, Pt, W and four nitrides, with no silicide or aluminide among them. They were listed beforehand, but the model was then changed after runs on closely related cycles, and a few weren't calculated. In rev-vdW-DF2 it grew the metal in 13 of 15 that did (7 if every adsorbate crowds every other, and 4 in RPBE), though two of those were only a Cu precursor's own decomposition. The count stayed at 13 until more of nitrogen's steps were added, which made it 14, but that came after these results had been seen, so the gain is no test. It grew the metal in just 2 of 12 more that had been set aside as poorer tests. It grew a conducting nitride in 2 of 10 that did, and only from 450 °C. Of 28 that gave an oxide, another nitride or nothing, it wrongly grew the conductor in 11 (4 with that crowding), and nothing in 14. With O₂ or O₃ as the only co-reactant, all 12 processes of Co, Cu, Ni and W really gave oxides, but it gave the metal in 7. It was off by a mean 122 K (23% of the absolute temperature; +89 K with its sign) in 11 lowest reported temperatures of growth, most of all on the nitrides, against 79 K for guessing their median. In 11 temperatures of decomposition, many only bounds and none on Cu or Ni, it was off by 264 K (51%; +264 K), or 135 K (26%; +84 K) with graphite, against 66 K. Those figures count as 650 °C the 2 that didn't grow below that, and the 7 that didn't decompose (1 with graphite)."], "members": [{"member": "Ru(0001)", "note": "No temperature can be given in rev-vdW-DF2, r²SCAN+rVV10 and RPBE. The precursor's carbon has no sink in the model's main runs, so any that stays shuts the face, and limits the growth by assumption. A lack of deposition by the precursor alone, or a window's upper end, is therefore no sign that it's stable. In the other limit, if its carbon can also become graphite with no barrier, which may be too easy, the precursor alone first goes on depositing at 225 °C in rev-vdW-DF2. Only bare C atoms and chains become graphite, so any other fragments can jam the face, and delay that by over 100 K.", "optB88-vdW": 773.0}, {"member": "Ru(10-11)", "note": "No temperature can be given in rev-vdW-DF2, r²SCAN+rVV10, optB88-vdW and RPBE. The precursor's carbon has no sink in the model's main runs, so any that stays shuts the face, and limits the growth by assumption. A lack of deposition by the precursor alone, or a window's upper end, is therefore no sign that it's stable. In the other limit, if its carbon can also become graphite with no barrier, which may be too easy, the precursor alone first goes on depositing at 350 °C in rev-vdW-DF2. Only bare C atoms and chains become graphite, so any other fragments can jam the face, and delay that by over 100 K."}, {"member": "Ru(10-15)", "note": "No temperature can be given in rev-vdW-DF2. In the model all sites are alike, and each fragment and top has the best place that was found, so on this face every site can act as the step's edge, and the terraces have no paths of their own. As the precursor lands, a ligand already lets go of much of its hold on the metal, so its binding includes that, and its first barriers aren't those of the whole molecule. Whether a search finds such a form is partly chance, and can make similar precursors' binding differ by over 2 eV. The precursor's carbon has no sink in the model's main runs, so any that stays shuts the face, and limits the growth by assumption. A lack of deposition by the precursor alone, or a window's upper end, is therefore no sign that it's stable. In the other limit, if its carbon can also become graphite with no barrier, which may be too easy, the precursor alone first goes on depositing at 275 °C in rev-vdW-DF2. Only bare C atoms and chains become graphite, so any other fragments can jam the face, and delay that by over 100 K.", "optB88-vdW": 423.0, "RPBE": 473.0}]}, {"quantity": "the lowest temperature at which one dose of the precursor by itself leaves a C atom a nm² in broken ligands, in K", "methods_and_checks": ["Our own mean-field simulations of thermal ALD on one face of the film, every 25 °C from 50 to 650 °C, with rate constants from plane-wave DFT: rev-vdW-DF2's structures and vibrations, and each functional's single points. Doses are 10 Pa of the precursor for 2 s and 100 Pa of each co-reactant for 10 s. optB88-vdW is close kin to rev-vdW-DF2, and RPBE has no dispersion, which can give a molecule a false barrier to landing. The model has only the film's own surface and buries free carbon only where a quantity says so, so it can miss the decomposition that ends a real window. It assumes that by-products never return, so that an uphill cycle can run, that a dose of Si or B limits itself, and that just one layer of a compound film can react in a cycle, and mixes freely. It also assumes that H and a co-reactant's own species don't crowd the precursor's, though in DFT's layers they do. Many windows rest on that, so a note gives rev-vdW-DF2's value with shared crowding where it differs. Each cycle has its own list of steps, whose choice can change a carbon-bearing precursor's growth hundreds of times, and decide whether there is any. A full layer can jam, since a step's products need their whole size in it, which can give a false lack of growth. Growth can be very sensitive to those sizes: making one residue 7% smaller cut one cycle's a hundredfold, and giving fragments that differ only in H their own sizes, in place of one, moved some onsets by over 200 K, in several functionals alike. Growth counts as the film's where it's near its composition, the precursor doesn't go on depositing with its residues, and no one foreign solid stays favoured, with over one atom a nm² of its foreign elements on the face, through all the doses (in unlimited growth, the precursor's) of the last cycle, or of most of the last ones where they swing. One usually is after some dose, so a real film may be impure. Growth doesn't count as self-limited where a longer dose of the precursor, or of a co-reactant with Al or Zn, was found to raise the deposit steeply, to several layers. All four functionals put every checked deposition from a halide, a carbonyl or RuO4 too far uphill, by about half of its enthalpy's mean size, so a lack of growth, or etching, may be false even where they agree. This model missed our pass mark against published processes (70% of each outcome right, and temperatures within 50 K, better than guessing their median and 75% in order). So did an earlier version, whose cases guided its changes. It ran at its own doses, on flat faces, and is fitted to no case, but wasn't built blind to any. Growth counted, self-limited or not, at any temperature that the paper tried, unless one foreign solid stayed favoured. The figures are rev-vdW-DF2's. Its new cases are too few for a pass. Of 6 processes that grew the metal, it grew it in 3, but all of those are just old cases with one more dose. In 6 that grew an oxide or a nitride, it grew no metal, but nothing else either. For 7 precursors, its temperatures of decomposition were a mean 219 K from the published ones (42% of the absolute temperature; +162 K with its sign), or 120 K (23%; +40 K) if their carbon can become graphite, against 85 K for guessing their median. Many of the published ones are only upper bounds, and one is disputed. On the old cases, which are no test of the changes, it grew the metal in 19 of the 24 that did (RPBE in 4, and rev-vdW-DF2 in 2 if every adsorbate crowds every other), and wrongly in 3 of the 11 that didn't. It was off by 78 K (16%; +58 K) in 18 lowest reported temperatures of growth, against 47 K for guessing, and by 267 K (50%; +255 K) in 8 of decomposition, or 126 K (24%; +37 K) with graphite, against 86 K. Temperatures outside 50 to 650 °C count as those ends, and without graphite 9 of the 15 precursors didn't decompose below 650 °C. Most of the processes that grew the metal burn the ligands of Ru, Rh or Ir, and none confirms the model's growth from a chloride, or of a silicide or an aluminide. The model also missed our pass mark on published processes for Co, Cu, Ni, Pt, W and four nitrides, with no silicide or aluminide among them. They were listed beforehand, but the model was then changed after runs on closely related cycles, and a few weren't calculated. In rev-vdW-DF2 it grew the metal in 13 of 15 that did (7 if every adsorbate crowds every other, and 4 in RPBE), though two of those were only a Cu precursor's own decomposition. The count stayed at 13 until more of nitrogen's steps were added, which made it 14, but that came after these results had been seen, so the gain is no test. It grew the metal in just 2 of 12 more that had been set aside as poorer tests. It grew a conducting nitride in 2 of 10 that did, and only from 450 °C. Of 28 that gave an oxide, another nitride or nothing, it wrongly grew the conductor in 11 (4 with that crowding), and nothing in 14. With O₂ or O₃ as the only co-reactant, all 12 processes of Co, Cu, Ni and W really gave oxides, but it gave the metal in 7. It was off by a mean 122 K (23% of the absolute temperature; +89 K with its sign) in 11 lowest reported temperatures of growth, most of all on the nitrides, against 79 K for guessing their median. In 11 temperatures of decomposition, many only bounds and none on Cu or Ni, it was off by 264 K (51%; +264 K), or 135 K (26%; +84 K) with graphite, against 66 K. Those figures count as 650 °C the 2 that didn't grow below that, and the 7 that didn't decompose (1 with graphite)."], "members": [{"member": "Ru(0001)", "note": "None up to 923 K in RPBE. Perhaps lower in rev-vdW-DF2, r²SCAN+rVV10 and optB88-vdW. The precursor's carbon has no sink in the model's main runs, so any that stays shuts the face, and limits the growth by assumption. A lack of deposition by the precursor alone, or a window's upper end, is therefore no sign that it's stable. In the other limit, if its carbon can also become graphite with no barrier, which may be too easy, the precursor alone first goes on depositing at 225 °C in rev-vdW-DF2. Only bare C atoms and chains become graphite, so any other fragments can jam the face, and delay that by over 100 K.", "rev-vdW-DF2": 323.0, "r²SCAN+rVV10": 323.0, "optB88-vdW": 323.0}, {"member": "Ru(10-11)", "note": "None up to 923 K in RPBE. Perhaps lower in rev-vdW-DF2, r²SCAN+rVV10 and optB88-vdW. The precursor's carbon has no sink in the model's main runs, so any that stays shuts the face, and limits the growth by assumption. A lack of deposition by the precursor alone, or a window's upper end, is therefore no sign that it's stable. In the other limit, if its carbon can also become graphite with no barrier, which may be too easy, the precursor alone first goes on depositing at 350 °C in rev-vdW-DF2. Only bare C atoms and chains become graphite, so any other fragments can jam the face, and delay that by over 100 K.", "rev-vdW-DF2": 323.0, "r²SCAN+rVV10": 323.0, "optB88-vdW": 323.0}, {"member": "Ru(10-15)", "note": "Perhaps lower in rev-vdW-DF2, r²SCAN+rVV10, optB88-vdW and RPBE. In the model all sites are alike, and each fragment and top has the best place that was found, so on this face every site can act as the step's edge, and the terraces have no paths of their own. As the precursor lands, a ligand already lets go of much of its hold on the metal, so its binding includes that, and its first barriers aren't those of the whole molecule. Whether a search finds such a form is partly chance, and can make similar precursors' binding differ by over 2 eV. The precursor's carbon has no sink in the model's main runs, so any that stays shuts the face, and limits the growth by assumption. A lack of deposition by the precursor alone, or a window's upper end, is therefore no sign that it's stable. In the other limit, if its carbon can also become graphite with no barrier, which may be too easy, the precursor alone first goes on depositing at 275 °C in rev-vdW-DF2. Only bare C atoms and chains become graphite, so any other fragments can jam the face, and delay that by over 100 K.", "rev-vdW-DF2": 323.0, "r²SCAN+rVV10": 323.0, "optB88-vdW": 323.0, "RPBE": 323.0}], "agreement": {"all methods but RPBE": {"on_each_member's_sign": {"agree": 3, "disagree": 0}, "on_each_pair's_order": {"agree": 0, "disagree": 0, "too_close_to_tell": 3}}, "all methods": {"on_each_member's_sign": {"agree": 3, "disagree": 0}, "on_each_pair's_order": {"agree": 0, "disagree": 0, "too_close_to_tell": 3}}, "r²SCAN+rVV10 against rev-vdW-DF2": {"on_each_member's_sign": {"agree": 3, "disagree": 0}, "on_each_pair's_order": {"agree": 0, "disagree": 0, "too_close_to_tell": 3}, "mean_difference": 0.0, "mean_absolute_difference_as_percent_of_the_mean_size": 0.0, "mean_absolute_difference_in_changes_between_members_as_percent_of_their_mean_size": null}, "optB88-vdW against rev-vdW-DF2": {"on_each_member's_sign": {"agree": 3, "disagree": 0}, "on_each_pair's_order": {"agree": 0, "disagree": 0, "too_close_to_tell": 3}, "mean_difference": 0.0, "mean_absolute_difference_as_percent_of_the_mean_size": 0.0, "mean_absolute_difference_in_changes_between_members_as_percent_of_their_mean_size": null}}}, {"quantity": "the lowest temperature at which the precursor by itself goes on depositing if its carbon can also become graphite with no barrier, in K", "methods_and_checks": ["Our own mean-field simulations of thermal ALD on one face of the film, every 25 °C from 50 to 650 °C, with rate constants from plane-wave DFT: rev-vdW-DF2's structures and vibrations, and each functional's single points. Doses are 10 Pa of the precursor for 2 s and 100 Pa of each co-reactant for 10 s. optB88-vdW is close kin to rev-vdW-DF2, and RPBE has no dispersion, which can give a molecule a false barrier to landing. The model has only the film's own surface and buries free carbon only where a quantity says so, so it can miss the decomposition that ends a real window. It assumes that by-products never return, so that an uphill cycle can run, that a dose of Si or B limits itself, and that just one layer of a compound film can react in a cycle, and mixes freely. It also assumes that H and a co-reactant's own species don't crowd the precursor's, though in DFT's layers they do. Many windows rest on that, so a note gives rev-vdW-DF2's value with shared crowding where it differs. Each cycle has its own list of steps, whose choice can change a carbon-bearing precursor's growth hundreds of times, and decide whether there is any. A full layer can jam, since a step's products need their whole size in it, which can give a false lack of growth. Growth can be very sensitive to those sizes: making one residue 7% smaller cut one cycle's a hundredfold, and giving fragments that differ only in H their own sizes, in place of one, moved some onsets by over 200 K, in several functionals alike. Growth counts as the film's where it's near its composition, the precursor doesn't go on depositing with its residues, and no one foreign solid stays favoured, with over one atom a nm² of its foreign elements on the face, through all the doses (in unlimited growth, the precursor's) of the last cycle, or of most of the last ones where they swing. One usually is after some dose, so a real film may be impure. Growth doesn't count as self-limited where a longer dose of the precursor, or of a co-reactant with Al or Zn, was found to raise the deposit steeply, to several layers. All four functionals put every checked deposition from a halide, a carbonyl or RuO4 too far uphill, by about half of its enthalpy's mean size, so a lack of growth, or etching, may be false even where they agree. This model missed our pass mark against published processes (70% of each outcome right, and temperatures within 50 K, better than guessing their median and 75% in order). So did an earlier version, whose cases guided its changes. It ran at its own doses, on flat faces, and is fitted to no case, but wasn't built blind to any. Growth counted, self-limited or not, at any temperature that the paper tried, unless one foreign solid stayed favoured. The figures are rev-vdW-DF2's. Its new cases are too few for a pass. Of 6 processes that grew the metal, it grew it in 3, but all of those are just old cases with one more dose. In 6 that grew an oxide or a nitride, it grew no metal, but nothing else either. For 7 precursors, its temperatures of decomposition were a mean 219 K from the published ones (42% of the absolute temperature; +162 K with its sign), or 120 K (23%; +40 K) if their carbon can become graphite, against 85 K for guessing their median. Many of the published ones are only upper bounds, and one is disputed. On the old cases, which are no test of the changes, it grew the metal in 19 of the 24 that did (RPBE in 4, and rev-vdW-DF2 in 2 if every adsorbate crowds every other), and wrongly in 3 of the 11 that didn't. It was off by 78 K (16%; +58 K) in 18 lowest reported temperatures of growth, against 47 K for guessing, and by 267 K (50%; +255 K) in 8 of decomposition, or 126 K (24%; +37 K) with graphite, against 86 K. Temperatures outside 50 to 650 °C count as those ends, and without graphite 9 of the 15 precursors didn't decompose below 650 °C. Most of the processes that grew the metal burn the ligands of Ru, Rh or Ir, and none confirms the model's growth from a chloride, or of a silicide or an aluminide. The model also missed our pass mark on published processes for Co, Cu, Ni, Pt, W and four nitrides, with no silicide or aluminide among them. They were listed beforehand, but the model was then changed after runs on closely related cycles, and a few weren't calculated. In rev-vdW-DF2 it grew the metal in 13 of 15 that did (7 if every adsorbate crowds every other, and 4 in RPBE), though two of those were only a Cu precursor's own decomposition. The count stayed at 13 until more of nitrogen's steps were added, which made it 14, but that came after these results had been seen, so the gain is no test. It grew the metal in just 2 of 12 more that had been set aside as poorer tests. It grew a conducting nitride in 2 of 10 that did, and only from 450 °C. Of 28 that gave an oxide, another nitride or nothing, it wrongly grew the conductor in 11 (4 with that crowding), and nothing in 14. With O₂ or O₃ as the only co-reactant, all 12 processes of Co, Cu, Ni and W really gave oxides, but it gave the metal in 7. It was off by a mean 122 K (23% of the absolute temperature; +89 K with its sign) in 11 lowest reported temperatures of growth, most of all on the nitrides, against 79 K for guessing their median. In 11 temperatures of decomposition, many only bounds and none on Cu or Ni, it was off by 264 K (51%; +264 K), or 135 K (26%; +84 K) with graphite, against 66 K. Those figures count as 650 °C the 2 that didn't grow below that, and the 7 that didn't decompose (1 with graphite)."], "members": [{"member": "Ru(0001)", "note": "No temperature can be given in RPBE. With shared crowding, 523 K. The precursor's carbon has no sink in the model's main runs, so any that stays shuts the face, and limits the growth by assumption. A lack of deposition by the precursor alone, or a window's upper end, is therefore no sign that it's stable. In the other limit, if its carbon can also become graphite with no barrier, which may be too easy, the precursor alone first goes on depositing at 225 °C in rev-vdW-DF2. Only bare C atoms and chains become graphite, so any other fragments can jam the face, and delay that by over 100 K.", "rev-vdW-DF2": 498.0, "optB88-vdW": 498.0}, {"member": "Ru(10-11)", "note": "No temperature can be given in RPBE. The precursor's carbon has no sink in the model's main runs, so any that stays shuts the face, and limits the growth by assumption. A lack of deposition by the precursor alone, or a window's upper end, is therefore no sign that it's stable. In the other limit, if its carbon can also become graphite with no barrier, which may be too easy, the precursor alone first goes on depositing at 350 °C in rev-vdW-DF2. Only bare C atoms and chains become graphite, so any other fragments can jam the face, and delay that by over 100 K.", "rev-vdW-DF2": 623.0, "r²SCAN+rVV10": 673.0}, {"member": "Ru(10-15)", "note": "In the model all sites are alike, and each fragment and top has the best place that was found, so on this face every site can act as the step's edge, and the terraces have no paths of their own. As the precursor lands, a ligand already lets go of much of its hold on the metal, so its binding includes that, and its first barriers aren't those of the whole molecule. Whether a search finds such a form is partly chance, and can make similar precursors' binding differ by over 2 eV. The precursor's carbon has no sink in the model's main runs, so any that stays shuts the face, and limits the growth by assumption. A lack of deposition by the precursor alone, or a window's upper end, is therefore no sign that it's stable. In the other limit, if its carbon can also become graphite with no barrier, which may be too easy, the precursor alone first goes on depositing at 275 °C in rev-vdW-DF2. Only bare C atoms and chains become graphite, so any other fragments can jam the face, and delay that by over 100 K.", "optB88-vdW": 423.0, "RPBE": 473.0}]}, {"quantity": "the width of the film's window of self-limited growth up to 400 °C, in K (25 for each temperature in it)", "methods_and_checks": ["Our own mean-field simulations of thermal ALD on one face of the film, every 25 °C from 50 to 650 °C, with rate constants from plane-wave DFT: rev-vdW-DF2's structures and vibrations, and each functional's single points. Doses are 10 Pa of the precursor for 2 s and 100 Pa of each co-reactant for 10 s. optB88-vdW is close kin to rev-vdW-DF2, and RPBE has no dispersion, which can give a molecule a false barrier to landing. The model has only the film's own surface and buries free carbon only where a quantity says so, so it can miss the decomposition that ends a real window. It assumes that by-products never return, so that an uphill cycle can run, that a dose of Si or B limits itself, and that just one layer of a compound film can react in a cycle, and mixes freely. It also assumes that H and a co-reactant's own species don't crowd the precursor's, though in DFT's layers they do. Many windows rest on that, so a note gives rev-vdW-DF2's value with shared crowding where it differs. Each cycle has its own list of steps, whose choice can change a carbon-bearing precursor's growth hundreds of times, and decide whether there is any. A full layer can jam, since a step's products need their whole size in it, which can give a false lack of growth. Growth can be very sensitive to those sizes: making one residue 7% smaller cut one cycle's a hundredfold, and giving fragments that differ only in H their own sizes, in place of one, moved some onsets by over 200 K, in several functionals alike. Growth counts as the film's where it's near its composition, the precursor doesn't go on depositing with its residues, and no one foreign solid stays favoured, with over one atom a nm² of its foreign elements on the face, through all the doses (in unlimited growth, the precursor's) of the last cycle, or of most of the last ones where they swing. One usually is after some dose, so a real film may be impure. Growth doesn't count as self-limited where a longer dose of the precursor, or of a co-reactant with Al or Zn, was found to raise the deposit steeply, to several layers. All four functionals put every checked deposition from a halide, a carbonyl or RuO4 too far uphill, by about half of its enthalpy's mean size, so a lack of growth, or etching, may be false even where they agree. This model missed our pass mark against published processes (70% of each outcome right, and temperatures within 50 K, better than guessing their median and 75% in order). So did an earlier version, whose cases guided its changes. It ran at its own doses, on flat faces, and is fitted to no case, but wasn't built blind to any. Growth counted, self-limited or not, at any temperature that the paper tried, unless one foreign solid stayed favoured. The figures are rev-vdW-DF2's. Its new cases are too few for a pass. Of 6 processes that grew the metal, it grew it in 3, but all of those are just old cases with one more dose. In 6 that grew an oxide or a nitride, it grew no metal, but nothing else either. For 7 precursors, its temperatures of decomposition were a mean 219 K from the published ones (42% of the absolute temperature; +162 K with its sign), or 120 K (23%; +40 K) if their carbon can become graphite, against 85 K for guessing their median. Many of the published ones are only upper bounds, and one is disputed. On the old cases, which are no test of the changes, it grew the metal in 19 of the 24 that did (RPBE in 4, and rev-vdW-DF2 in 2 if every adsorbate crowds every other), and wrongly in 3 of the 11 that didn't. It was off by 78 K (16%; +58 K) in 18 lowest reported temperatures of growth, against 47 K for guessing, and by 267 K (50%; +255 K) in 8 of decomposition, or 126 K (24%; +37 K) with graphite, against 86 K. Temperatures outside 50 to 650 °C count as those ends, and without graphite 9 of the 15 precursors didn't decompose below 650 °C. Most of the processes that grew the metal burn the ligands of Ru, Rh or Ir, and none confirms the model's growth from a chloride, or of a silicide or an aluminide. The model also missed our pass mark on published processes for Co, Cu, Ni, Pt, W and four nitrides, with no silicide or aluminide among them. They were listed beforehand, but the model was then changed after runs on closely related cycles, and a few weren't calculated. In rev-vdW-DF2 it grew the metal in 13 of 15 that did (7 if every adsorbate crowds every other, and 4 in RPBE), though two of those were only a Cu precursor's own decomposition. The count stayed at 13 until more of nitrogen's steps were added, which made it 14, but that came after these results had been seen, so the gain is no test. It grew the metal in just 2 of 12 more that had been set aside as poorer tests. It grew a conducting nitride in 2 of 10 that did, and only from 450 °C. Of 28 that gave an oxide, another nitride or nothing, it wrongly grew the conductor in 11 (4 with that crowding), and nothing in 14. With O₂ or O₃ as the only co-reactant, all 12 processes of Co, Cu, Ni and W really gave oxides, but it gave the metal in 7. It was off by a mean 122 K (23% of the absolute temperature; +89 K with its sign) in 11 lowest reported temperatures of growth, most of all on the nitrides, against 79 K for guessing their median. In 11 temperatures of decomposition, many only bounds and none on Cu or Ni, it was off by 264 K (51%; +264 K), or 135 K (26%; +84 K) with graphite, against 66 K. Those figures count as 650 °C the 2 that didn't grow below that, and the 7 that didn't decompose (1 with graphite)."], "members": [{"member": "Ru(0001)", "note": "With shared crowding, 0 K. The precursor's own deposition leaves 0 K of rev-vdW-DF2's window if its carbon can also become graphite with no barrier. At 400 °C rev-vdW-DF2 favours solid C after Ru(PhEt)(chd), by 0.87 eV an atom. The model keeps such atoms on top, for another dose to remove, so a real film may be less pure, or that solid. The precursor's carbon has no sink in the model's main runs, so any that stays shuts the face, and limits the growth by assumption. A lack of deposition by the precursor alone, or a window's upper end, is therefore no sign that it's stable. In the other limit, if its carbon can also become graphite with no barrier, which may be too easy, the precursor alone first goes on depositing at 225 °C in rev-vdW-DF2. Only bare C atoms and chains become graphite, so any other fragments can jam the face, and delay that by over 100 K. At 425 °C in r²SCAN+rVV10; 375 °C in optB88-vdW the cycles don't settle, but swing, and their mean is given. Such swings need the model's uniform layer, and may not be real.", "r²SCAN+rVV10": 0.0, "RPBE": 0.0}, {"member": "Ru(10-11)", "note": "With shared crowding, 0 K. The precursor's own deposition leaves 0 K of rev-vdW-DF2's window if its carbon can also become graphite with no barrier. At 400 °C rev-vdW-DF2 favours solid C after Ru(PhEt)(chd), by 0.63 eV an atom. The model keeps such atoms on top, for another dose to remove, so a real film may be less pure, or that solid. The precursor's carbon has no sink in the model's main runs, so any that stays shuts the face, and limits the growth by assumption. A lack of deposition by the precursor alone, or a window's upper end, is therefore no sign that it's stable. In the other limit, if its carbon can also become graphite with no barrier, which may be too easy, the precursor alone first goes on depositing at 350 °C in rev-vdW-DF2. Only bare C atoms and chains become graphite, so any other fragments can jam the face, and delay that by over 100 K. Growth counts as self-limited at 400 to 475 °C in optB88-vdW, but may not be saturated, since at up to 100 K less the deposit rises steeply with a longer dose. ", "r²SCAN+rVV10": 0.0, "RPBE": 0.0}, {"member": "Ru(10-15)", "note": "With shared crowding, 0 K. The precursor's own deposition leaves 50 K of rev-vdW-DF2's window if its carbon can also become graphite with no barrier. In the model all sites are alike, and each fragment and top has the best place that was found, so on this face every site can act as the step's edge, and the terraces have no paths of their own. As the precursor lands, a ligand already lets go of much of its hold on the metal, so its binding includes that, and its first barriers aren't those of the whole molecule. Whether a search finds such a form is partly chance, and can make similar precursors' binding differ by over 2 eV. The precursor's carbon has no sink in the model's main runs, so any that stays shuts the face, and limits the growth by assumption. A lack of deposition by the precursor alone, or a window's upper end, is therefore no sign that it's stable. In the other limit, if its carbon can also become graphite with no barrier, which may be too easy, the precursor alone first goes on depositing at 275 °C in rev-vdW-DF2. Only bare C atoms and chains become graphite, so any other fragments can jam the face, and delay that by over 100 K. Growth counts as self-limited at 250 to 275 and 450 °C in rev-vdW-DF2; 200, 300 and 525 to 650 °C in r²SCAN+rVV10, though it's unlimited at a lower temperature. Only thresholds tell the two apart, so it may still rise in step with the dose. At 225 °C in optB88-vdW the cycles don't settle, but swing, and their mean is given. Such swings need the model's uniform layer, and may not be real.", "r²SCAN+rVV10": 75.0, "optB88-vdW": 50.0, "RPBE": 100.0}]}]}